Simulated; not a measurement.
{"material": "amorphous Si₈₃Y₁₂La₅ oxynitride with 28% N", "family": "silicate, aluminate and oxynitride glasses", "design": {"Al": 0, "Mg": 0, "Sr": 0, "La": 5, "Y": 12, "Sc": 0, "Ta": 0, "Ti": 0, "nitrogen": 28}, "nominal_atomic_percent": {"Si": 30.97, "Y": 4.48, "La": 1.87, "O": 45.13, "N": 17.55}, "method": "One small cell of this glass, which a learned potential quenched from the melt. r²SCAN in the DFT code relaxed the atoms without spin, in a cell whose volume the potential had set, and HSE06 was run on the result. A gap lies between a cell's highest filled and lowest empty levels at Γ, so tail and defect states count. The formation energy is from the elements' crystals and O₂ and N₂ molecules, with no correction. The quench is many orders of magnitude faster than any real melt's, and the glass has no hydrogen or pores, so a deposited film may be denser or lighter. This composition may crystallise, unmix or lose nitrogen when it is really melted.", "check_against_measurements": "None of these values has been checked against measurements.", "atoms_in_the_cell": {"La": 2, "N": 14, "O": 36, "Si": 24, "Y": 4}, "shows_crystalline_order": false, "formation_energy_ev_per_atom": -2.493, "r2scan_gap_ev": 2.852, "hse06_gap_ev": 3.934, "relaxation": {"converged": true, "steps": 17, "energy_change_ev": -0.173, "largest_force_left_ev_per_angstrom": 0.035}, "structure_from_the_learned_potential": {"cubic_cell_side_angstrom": 10.258, "positions_angstrom": {"La": [[4.67, 4.246, 5.73], [8.737, 4.248, 5.452]], "N": [[3.446, 3.488, 7.87], [2.914, 9.044, 4.368], [8.338, 1.817, 9.625], [1.142, 0.965, 4.494], [3.158, 6.443, 5.685], [1.75, 8.418, 7.427], [6.331, 0.594, 0.884], [0.345, 8.756, 2.814], [7.093, 8.163, 9.196], [3.672, 1.668, 10.176], [0.139, 8.629, 5.215], [3.746, 9.676, 1.427], [5.676, 2.011, 8.759], [8.939, 9.582, 0.689]], "O": [[1.189, 4.402, 9.382], [7.178, 8.278, 6.399], [3.638, 8.773, 9.211], [8.818, 7.074, 0.78], [7.065, 5.217, 1.264], [9.34, 8.447, 7.829], [3.351, 0.675, 7.574], [6.858, 3.849, 3.537], [1.373, 8.243, 0.329], [6.489, 8.404, 1.604], [5.67, 3.042, 1.29], [7.463, 0.233, 7.578], [5.522, 0.031, 3.409], [2.656, 6.144, 8.382], [8.816, 1.762, 5.033], [0.144, 0.395, 6.947], [9.713, 4.79, 1.676], [7.904, 2.998, 7.356], [0.273, 2.919, 6.481], [5.384, 7.578, 4.569], [8.524, 1.611, 2.137], [0.781, 3.57, 3.589], [5.627, 2.127, 5.392], [8.106, 7.519, 4.093], [3.097, 2.783, 4.754], [4.288, 8.868, 6.542], [0.522, 6.072, 6.962], [2.046, 5.389, 2.206], [3.658, 7.072, 1.072], [2.673, 1.893, 2.419], [1.253, 0.396, 0.907], [4.684, 5.082, 2.52], [3.596, 4.699, 0.116], [8.892, 5.075, 9.454], [10.239, 6.11, 3.823], [6.903, 5.707, 5.68]], "Si": [[9.727, 7.714, 3.942], [3.949, 2.001, 8.481], [0.612, 4.989, 2.786], [7.308, 1.736, 8.256], [7.705, 8.335, 0.445], [2.047, 6.665, 6.907], [1.891, 2.352, 3.776], [6.1, 4.308, 2.186], [8.551, 5.449, 0.732], [1.299, 9.457, 4.163], [3.497, 5.536, 1.483], [3.87, 7.893, 5.178], [2.755, 4.577, 8.965], [3.09, 8.423, 0.445], [6.872, 7.268, 5.198], [8.125, 0.892, 0.758], [0.255, 9.031, 6.84], [0.314, 9.325, 1.195], [7.659, 8.87, 7.841], [2.814, 0.875, 1.152], [3.235, 9.256, 7.739], [5.411, 1.86, 0.202], [5.492, 9.698, 1.867], [0.001, 1.493, 5.728]], "Y": [[9.809, 3.173, 8.64], [7.098, 1.615, 3.736], [0.198, 6.672, 9.059], [4.083, 0.696, 5.101]]}}, "structure_relaxed_by_dft": {"cubic_cell_side_angstrom": 10.258, "positions_angstrom": {"La": [[4.81, 4.222, 5.635], [9.003, 4.354, 5.681]], "N": [[3.429, 3.467, 7.822], [2.938, 9.023, 4.374], [8.284, 1.794, 9.687], [1.252, 0.999, 4.537], [3.162, 6.401, 5.657], [1.765, 8.378, 7.378], [6.267, 0.549, 0.835], [0.369, 8.846, 2.814], [7.062, 8.218, 9.203], [3.64, 1.633, 10.107], [0.159, 8.656, 5.206], [3.674, 9.703, 1.468], [5.668, 1.971, 8.708], [8.886, 9.572, 0.723]], "O": [[1.192, 4.409, 9.393], [7.2, 8.276, 6.401], [3.608, 8.822, 9.224], [8.723, 7.042, 0.836], [7.065, 5.096, 1.321], [9.36, 8.437, 7.838], [3.333, 0.65, 7.524], [6.546, 3.723, 3.58], [1.337, 8.256, 0.332], [6.425, 8.404, 1.639], [5.565, 3.031, 1.182], [7.526, 0.25, 7.554], [5.514, 0.093, 3.414], [2.607, 6.115, 8.332], [8.985, 1.913, 5.076], [0.186, 0.385, 6.97], [9.699, 4.766, 1.699], [8.003, 2.994, 7.422], [0.442, 2.904, 6.636], [5.409, 7.528, 4.596], [8.401, 1.55, 2.212], [0.843, 3.659, 3.632], [5.631, 2.054, 5.585], [8.117, 7.622, 4.046], [3.201, 2.806, 4.63], [4.306, 8.814, 6.557], [0.489, 6.034, 6.901], [2.002, 5.453, 2.093], [3.659, 7.091, 0.991], [2.584, 1.961, 2.319], [1.191, 0.442, 0.825], [4.626, 5.096, 2.445], [3.588, 4.69, 0.053], [8.917, 5.055, 9.499], [0.002, 6.18, 3.794], [7.067, 5.719, 5.621]], "Si": [[9.734, 7.793, 3.908], [3.945, 1.984, 8.423], [0.615, 5.043, 2.771], [7.316, 1.729, 8.267], [7.645, 8.33, 0.466], [2.031, 6.645, 6.849], [1.929, 2.397, 3.738], [5.992, 4.221, 2.155], [8.517, 5.42, 0.769], [1.344, 9.474, 4.172], [3.471, 5.552, 1.396], [3.883, 7.855, 5.179], [2.75, 4.55, 8.909], [3.057, 8.46, 0.448], [6.928, 7.28, 5.174], [8.034, 0.869, 0.813], [0.262, 9.017, 6.845], [0.267, 9.361, 1.181], [7.665, 8.883, 7.847], [2.763, 0.898, 1.096], [3.241, 9.234, 7.722], [5.376, 1.811, 0.14], [5.452, 9.724, 1.887], [0.125, 1.536, 5.804]], "Y": [[9.839, 3.057, 8.8], [7.146, 1.602, 3.944], [0.245, 6.599, 9.078], [4.048, 0.706, 5.127]]}}, "run_times": ["a learned potential's quench at 7 K/ps in LAMMPS, 4 melts to a run, 4 runs (397 to 402 atoms): 4,838 to 4,909 s each on 4 vCPUs (AMD EPYC).", "a learned potential's quench of 6 small cells in LAMMPS (80 atoms): 292 s on 4 vCPUs (AMD EPYC).", "r²SCAN relaxation, 6 runs (78 to 81 atoms): 20 to 56 s each on 16 vCPUs (AMD EPYC, Intel Xeon).", "r²SCAN single point, 6 runs (78 to 81 atoms): 5 to 23 s each on 16 vCPUs (AMD EPYC, Intel Xeon).", "HSE06 single point, 6 runs (78 to 81 atoms): 11 to 23 s each on 16 vCPUs (AMD EPYC, Intel Xeon)."]}